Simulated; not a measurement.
{"formula": "MgZrPd6", "space_group": "P4/mmm", "property": "Bader charges", "method": {"name": "r²SCAN, with Bader's analysis of the density", "program": "our DFT code", "known_error": "In our tests on over 100 crystals, our DFT code's and VASP's mean charges of an element differed by 0.01 e in the median, and by about 0.3 e at most, in perchlorates, where our DFT code's match a calculation with all the electrons."}, "notes": ["A Bader charge is not an oxidation state: in a salt it's usually smaller, and in an alloy it also counts how the atoms share the space.", "Our own script averages the atoms' charges, and gives any maximum of the density on a bond between two like atoms of a non-metal or metalloid to those atoms.", "Electrons between the atoms, as in an electride, count as an atom's unless the density has a maximum there."], "structure": {"cell": {"a": 5.623, "c": 3.951}, "sites": [["Mg", "1a", 0, 0, 0], ["Zr", "1c", 0.5, 0.5, 0], ["Pd", "2f", 0, 0.5, 0], ["Pd", "4k", 0.2494, 0.2494, 0.5]], "relaxed_in": "r²SCAN", "starting_structure": "a guess, made by putting other elements into another crystal's structure, and relaxing or resizing it with learned potentials"}, "values": {"mean_charges_e": {"Mg": 1.61, "Zr": 1.82, "Pd": -0.57}, "mean_basin_volumes_Å3": {"Mg": 5.5, "Zr": 12.3, "Pd": 17.9}}, "ground_state": {"method": "r²SCAN", "program": "our DFT code", "energy_above_hull_meV_per_atom": 0, "magnetic_order": "none"}, "run_times": {"this_property": ["Our DFT code, r²SCAN single point with Bader charges (8 atoms, 686 k-points): 20 s on 4 vCPUs (AMD EPYC)."]}}